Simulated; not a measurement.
{"formula": "Ba3Sc2Ge4O14", "space_group": "C2", "property": "band gap", "method": {"name": "HSE06, without phonons or spin–orbit coupling, but for the values that name the coupling", "program": "dft"}, "notes": ["HSE06's band edges were sought on its k-mesh, at points where the ground state's bands lie at or near their edges, and where its own levels pointed to a narrower gap. So a place that symmetry doesn't fix is usually taken from those bands, and is only rough.", "Coordinates of k are in the reciprocal axes of the conventional cell."], "structure": {"cell": {"a": 15.1, "b": 8.331, "c": 5.438, "beta": 91.66}, "sites": [["Ba", "2a", 0, 0, 0], ["Ba", "4c", 0.209, 0.6665, 0.9862], ["Sc", "2a", 0, 0.4537, 0], ["Sc", "2b", 0, 0.6641, 0.5], ["Ge", "4c", 0.1258, 0.3338, 0.4705], ["Ge", "4c", 0.1683, 0.9588, 0.5112], ["O", "4c", 0.0612, 0.2683, 0.224], ["O", "4c", 0.0673, 0.6162, 0.199], ["O", "4c", 0.0881, 0.8417, 0.6478], ["O", "4c", 0.0917, 0.4733, 0.687], ["O", "4c", 0.1575, 0.156, 0.6421], ["O", "4c", 0.1746, 0.9543, 0.1981], ["O", "4c", 0.2288, 0.3985, 0.3406]], "relaxed_in": "r²SCAN", "starting_structure": "a guess, made by putting other elements into another crystal's structure, and relaxing or resizing it with learned potentials"}, "values": {"band_gap_eV": 4.69, "gap_type": "indirect, but nearly direct", "valence_top_at": "near k = (0, 0.42, 0)", "conduction_bottom_at": "Γ", "least_direct_gap_eV": 4.72, "least_direct_gap_at": "Γ", "band_gap_with_spin_orbit_eV": 4.69}, "ground_state": {"method": "r²SCAN", "program": "dft", "energy_above_hull_meV_per_atom": 1, "band_gap_eV": 3.67, "magnetic_order": "none"}, "notes_on_the_results": {"notes": ["Spin–orbit coupling doesn't change the gap in r²SCAN on this structure, and so is taken not to change HSE06's."], "on_the_method": {"known_error": "In our tests on crystals other than halides to which it gave 4 to 6 eV, HSE06 missed 14 measured band gaps by 0.4 eV on average, nearly always too narrow, and 28 edges of absorption by as much, either way."}}, "run_times": {"this_property": ["HSE06 single point with band energies (23 atoms, 18 k-points, bands at 5 k-points): 58 s on 16 vCPUs (AMD EPYC).", "r²SCAN+SOC single point with band energies (23 atoms, 30 k-points, with a search for the band edges over many further k-points): 95 s on 16 vCPUs (AMD EPYC).", "Together these used 41 vCPU-minutes.", "Of these, the runs added for a study of the band edges with spin–orbit coupling (methods run: r²SCAN+SOC) used 25 vCPU-minutes.", "A calculation may also rest on runs that weren't added for it."]}}